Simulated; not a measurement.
{"series": "Paramagnetic Ag on a cation's site, where that cation's formal charge and the defect's charge add to +4, with S = 1/2", "what_changes": "the host or the site, and with them perhaps the atom that holds the spin", "about": "These values are gathered from the members' own records, and the series may have further members that aren't given here. A pair of members is compared in the methods that have both. The methods disagree on it if two put it in opposite orders, each by more than any stated margin, and it's otherwise too close to tell if one is within that margin. Signs are counted likewise. A percentage is null where the mean size is within the margin. Agreement between methods doesn't show that they're right.", "quantities": [{"quantity": "the isotropic hyperfine coupling of ¹⁰⁷Ag, in MHz", "methods_and_checks": ["These are calculated by DFT in VASP, in HSE06, a dielectric-dependent PBE0, r²SCAN and PBEsol, all at HSE06's static structure, with no spin–orbit coupling. Even in the hybrids, a small isotropic part can be off by tens of per cent or more for that reason, as each record's tests on radicals show. Each cell has one k-point. For the same spin density a coupling goes as 1/S. Against measured couplings, HSE06's median error in size was 7% for nuclei other than transition-metal guests' own, which passed our check, and 39% for those, which missed it: d³ and d⁵ ions were too small, and the d⁷ and d⁸ ions of Co, Ni and Cu too large."], "members": [{"member": "Ag_Al(+1) in α-Al₂O₃", "HSE06": 86.4, "DD-PBE0": 98.1, "r²SCAN": 72.1, "PBEsol": 42.0}, {"member": "Ag_Ga(+1) in crystalline InGaZnO₄, with Ga and Zn ordered in rows", "HSE06": 54.1, "DD-PBE0": 54.2, "r²SCAN": 31.4, "PBEsol": 12.0}, {"member": "Ag_Ga(+1) in β-Ga₂O₃", "note": "on site 2 of Ga's 2 kinds (6 O at a mean 2.00 Å in the crystal)", "HSE06": 79.1, "DD-PBE0": 81.7, "r²SCAN": 63.1, "PBEsol": 35.4}, {"member": "Ag_Ge(0) in rutile GeO₂", "HSE06": 79.2, "DD-PBE0": 79.6, "r²SCAN": 69.8, "PBEsol": 36.0}, {"member": "Ag_Hf(0) in Hf₀.₅Zr₀.₅O₂ in hafnia's polar orthorhombic form, with Hf and Zr in alternate (001) planes", "note": "a small coupling of Zr is rough", "HSE06": 17.0, "DD-PBE0": 15.8, "r²SCAN": 11.9, "PBEsol": 2.58}, {"member": "Ag_Hf(0) in monoclinic HfO₂", "HSE06": 2.48, "DD-PBE0": 2.23, "r²SCAN": 1.01, "PBEsol": -1.44}, {"member": "Ag_In(+1) in bixbyite In₂O₃", "note": "on site 1 of In's 2 kinds (6 O at a mean 2.18 Å in the crystal)", "HSE06": 69.4, "DD-PBE0": 67.0, "r²SCAN": 53.2, "PBEsol": 27.3}, {"member": "Ag_Mg(+2) in rock-salt MgO", "HSE06": 79.4, "DD-PBE0": 92.6, "r²SCAN": 64.4, "PBEsol": 35.5}, {"member": "Ag_Si(0) in α-quartz SiO₂"}, {"member": "Ag_Sn(0) in rutile SnO₂", "HSE06": 78.9, "DD-PBE0": 78.3, "r²SCAN": 66.2, "PBEsol": 38.1}, {"member": "Ag_Ti(0) in rutile TiO₂", "HSE06": 73.4, "DD-PBE0": 57.2, "r²SCAN": 62.1, "PBEsol": 30.1}, {"member": "Ag_Ti(0) in tetragonal SrTiO₃", "note": "its own record has a further note; never the lowest charge", "HSE06": 70.9, "DD-PBE0": 60.7, "r²SCAN": 59.0, "PBEsol": 30.4}, {"member": "Ag_Zr(0) in monoclinic ZrO₂", "note": "a small coupling of Zr is rough; perhaps not the lowest state", "HSE06": 2.32, "DD-PBE0": 1.96, "r²SCAN": 0.95, "PBEsol": -1.43}]}, {"quantity": "the net spin in the space that is nearer to the guest than to any other atom, in electrons", "methods_and_checks": ["These are calculated by DFT in VASP, in HSE06, a dielectric-dependent PBE0, r²SCAN and PBEsol, all at HSE06's static structure, with no spin–orbit coupling. Even in the hybrids, a small isotropic part can be off by tens of per cent or more for that reason, as each record's tests on radicals show. Each cell has one k-point. For the same spin density a coupling goes as 1/S. Against measured couplings, HSE06's median error in size was 7% for nuclei other than transition-metal guests' own, which passed our check, and 39% for those, which missed it: d³ and d⁵ ions were too small, and the d⁷ and d⁸ ions of Co, Ni and Cu too large."], "members": [{"member": "Ag_Al(+1) in α-Al₂O₃", "HSE06": 0.338, "DD-PBE0": 0.342, "r²SCAN": 0.342, "PBEsol": 0.324}, {"member": "Ag_Ga(+1) in crystalline InGaZnO₄, with Ga and Zn ordered in rows", "HSE06": 0.132, "DD-PBE0": 0.132, "r²SCAN": 0.152, "PBEsol": 0.134}, {"member": "Ag_Ga(+1) in β-Ga₂O₃", "note": "on site 2 of Ga's 2 kinds (6 O at a mean 2.00 Å in the crystal)", "HSE06": 0.304, "DD-PBE0": 0.305, "r²SCAN": 0.316, "PBEsol": 0.301}, {"member": "Ag_Ge(0) in rutile GeO₂", "HSE06": 0.411, "DD-PBE0": 0.412, "r²SCAN": 0.408, "PBEsol": 0.379}, {"member": "Ag_Hf(0) in Hf₀.₅Zr₀.₅O₂ in hafnia's polar orthorhombic form, with Hf and Zr in alternate (001) planes", "note": "a small coupling of Zr is rough", "HSE06": 0.041, "DD-PBE0": 0.045, "r²SCAN": 0.066, "PBEsol": 0.08}, {"member": "Ag_Hf(0) in monoclinic HfO₂", "HSE06": 0.004, "DD-PBE0": 0.004, "r²SCAN": 0.006, "PBEsol": 0.009}, {"member": "Ag_In(+1) in bixbyite In₂O₃", "note": "on site 1 of In's 2 kinds (6 O at a mean 2.18 Å in the crystal)", "HSE06": 0.293, "DD-PBE0": 0.294, "r²SCAN": 0.3, "PBEsol": 0.284}, {"member": "Ag_Mg(+2) in rock-salt MgO", "HSE06": 0.312, "DD-PBE0": 0.315, "r²SCAN": 0.32, "PBEsol": 0.305}, {"member": "Ag_Si(0) in α-quartz SiO₂", "HSE06": 0.1}, {"member": "Ag_Sn(0) in rutile SnO₂", "HSE06": 0.339, "DD-PBE0": 0.34, "r²SCAN": 0.344, "PBEsol": 0.322}, {"member": "Ag_Ti(0) in rutile TiO₂", "HSE06": 0.395, "DD-PBE0": 0.376, "r²SCAN": 0.376, "PBEsol": 0.338}, {"member": "Ag_Ti(0) in tetragonal SrTiO₃", "note": "its own record has a further note; never the lowest charge", "HSE06": 0.37, "DD-PBE0": 0.362, "r²SCAN": 0.362, "PBEsol": 0.336}, {"member": "Ag_Zr(0) in monoclinic ZrO₂", "note": "a small coupling of Zr is rough; perhaps not the lowest state", "HSE06": 0.003, "DD-PBE0": 0.004, "r²SCAN": 0.006, "PBEsol": 0.008}]}]}